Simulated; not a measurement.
{"film": "amorphous InGaZnO₄ (cooled at 3 K/ps)", "defect": "a doubly ionised oxygen vacancy", "series": "Oxygen vacancies in whole cells of amorphous In–Ga–Zn oxides, from film to film", "method": "Plane-wave PAW DFT in our DFT code, at the one k-point (¼, ¼, ¼) and at the film's own fixed lattice. r²SCAN found the structures, with the middle of a smooth cutoff at 330 eV in the searches and then at 540 eV. HSE06, DD-PBE0 and HISS are single points at those structures, at 510 eV. DD-PBE0 has 1/ε∞ = 0.275 of exact exchange, by the film's calculated ε∞, and HISS is a double range-separated hybrid. An even number of electrons was relaxed without spin, and then tested for a lower magnetic state in r²SCAN, but not in the hybrids. \"HSE06, relaxed\" has each structure converged again in HSE06. The search alone was at the k-point (½, ½, ½). A site is named by the metals about its O in the perfect film. A vacancy's site is the O's place that is left over when all O are matched to those by the least movement. The vacancy was relaxed at every O, and again with each near O halfway into it. Further starts came from a learned potential, which relaxed nine hard shakes at every O, and annealed the 16 lowest sites for 16 ps at up to 900 K. The neutral vacancy was relaxed at every O and about the lowest ionised forms, with metals drawn together, but had no anneal of its own, which may raise the level. A neutral form counts only if it keeps its electrons, though one that gives them to the conduction band may lie lower. A minimum or a hop wasn't kept if its atoms that move over 0.5 Å (16 or more, for a neutral form) form a chain across the cell, and so join their own images. A glass can relax for good when it's disturbed. So at low or limiting minima the defect was undone and the film relaxed, and any gain of over 0.05 eV was added back there, and at each minimum that is nearer to that film than to the first. That test can miss a gain, so a low site may still owe some of its depth to one. It can also find a gain that a form hadn't taken, which puts that form too high. A vacancy's O was put back in its own place and in other holes, 24 of them for the lowest sites. Hops between those minima were then tried in rounds, the likeliest to carry the flow first, by nudged elastic bands, and each saddle was converged and relaxed down both sides. It gets the lesser of their gains, and lies no lower than either. A converged elastic band also joins its own ends, at its top, and a low one that failed to was run longer, with twice the images. A band can step over a narrow saddle or a gain, or pass through a minimum or a hop that spans the cell, and so may join its ends too low. A minimum's chain across the cell was counted from the first film. But once the search had ended, up to two refused minima of charge +2 were tested further, if they lay over 0.05 eV under the lowest and had no chain as counted from a film that had relaxed for good. Each was kept if it stayed that low after more tests for a gain, and also after allowing for its change against plain vacancies in a cell four times as large. A gain that those tests found was also added back at any kept minimum that is nearer to its film than to every earlier one. The long-range barrier is the top of the lowest way that was found from a site to its own periodic image, over the cell's lowest site, without the zero-point energy. The diffusivity D is that of one defect in equilibrium on the whole periodic network, as the mean of three axes. The search aims at the lowest way in any direction, so D is often that of one channel, which repeats from cell to cell. Rates are from harmonic transition-state theory with quantum modes and no thermal expansion, times Skodje and Truhlar's tunnelling factor for a parabolic barrier. A prefactor is one saddle's rate divided by exp(−barrier/kT), so it includes the zero-point energy, which the barrier leaves out. Every method's rate has r²SCAN's prefactor, in which any other mode within 15 cm⁻¹ of zero counts as 15. The modes are the whole cell's, at the search's settings. A site's share of the time includes its vibrations' free energy, and a rate from the lowest site counts only for that site's share. Only the sites and saddles that matter most were converged at 540 eV, and have their own hybrids and modes. The rest keep the search's energies, moved as those moved on average, though a hybrid can reorder them by a few tenths of an eV. A linear fit of ours, of the hybrids' energies to interatomic distances, then picked any further minima of charge +2 that a hybrid might put under the lowest, and up to three of those were converged too. One was passed over if it lay in another relaxed film, or if its own or a neighbour's undoing showed a gain in r²SCAN, or by that fit one of over half its depth in a hybrid. No value is the fit's. It also picked saddles to converge, where their assumed heights made a hybrid's way across seem too low or too high. A step's free energy is never taken as lower than that of either end. Where unconverged minima more than halved D in that way, the weightiest were converged too. A missed hop would make D too low, and a missed deeper site too high. A real film also has rarer and deeper sites than one cell, and other defects that trap, so fewer defects should move more slowly there. A formation energy has the Fermi level at the same method's conduction edge, with the atoms at rest, counts O from ½O₂ and H from ½H₂, and has Kumagai and Oba's correction for a charge's images, as the mean over the cell's converged structures at that charge. The level is the Fermi level at which the lowest forms that were found at the two charges tie, wherever they lie in the cell. It's counted from that edge, so one in the gap is negative. D is the vacancy's, as the net flow of O that it carries, and not a tracer's. D at the edge is for the Fermi level at the conduction edge, if the ionised vacancy freely becomes the cell's lowest neutral one, which is assumed not to move. That one's hops would raise it, and a lower neutral form would lower it. It leaves out the charge +1, and the change in vibrations between those two. In, Ga and Zn count as bonded to O within 2.65, 2.35 and 2.5 Å, and to H within 2.45, 2.2 and 2.25. A bond to O is broken or made if it passes that by 0.15 Å on both sides.", "film's_making": "The film is modelled by 8 cubic, periodic and stoichiometric cells of 168 atoms, with no surface and no hydrogen of their own. A learned potential cooled each from a melt, at 3 K/ps from 1,900 to 700 K, at no pressure. r²SCAN relaxed the cells to zero pressure, though a cube keeps a shear stress of about 1 GPa, and aged them: it put a vacancy (neutral, and +2) or a proton at each O, or a hydride beside each metal atom, relaxed, undid that and relaxed again, and kept any form that was over 0.04 eV lower with no O–O or metal–metal bond. A wider search can still find lower ones. A sputtered or ALD film isn't made so, and its structure may differ.", "known_errors": "An ionised vacancy's change fills much of so small a cell, so one cell's figures are rough. In six cells of different compositions, r²SCAN's search went on with more starts at every O, about 65% more hops and a longer anneal at 1,000 K. That found a lower way across in three, by 0.10 to 0.32 eV, and moved the barrier by 0.13 eV (root mean square; 9%) and D at 300 °C by 0.9 of a decade. In 12 cells the lowest site and the two weightiest saddles were converged again in a cell eight times as large, in r²SCAN at the lower cutoff and with no new search. The heights of 19 saddles moved by 0.27 eV (root mean square; 19% of the mean barrier), and by up to 0.8, while 5 didn't converge. None of those cells was of lowered density. A minimum that is nearer to several relaxed films than to the first takes the greatest of their gains, which may be too much. At the search's own sites every method takes r²SCAN's gain, which the lowest has in about a third of the cells. Some of a site's depth in a hybrid may be a gain of the film's that r²SCAN lacks. The remaining tests were of single hops in such films. At the full cutoff and with opposite finite differences, 12 hops' r²SCAN prefactors moved by 0.08 of a decade (root mean square; 20%), but the harmonic approximation itself wasn't tested. At the same structures, 31 r²SCAN barriers differed in VASP by 0.05 eV (root mean square; 6%). Against the RPA at the same structures, 36 barriers of defects with H were on average 12% lower in r²SCAN, and 7 to 8% in HSE06 and DD-PBE0, while HISS's scattered by 12%. For 24 of bare vacancies, the root mean square difference was 5% in HSE06 and DD-PBE0, 10% in r²SCAN and 14% in HISS.", "lab_check": "We found no measured barrier or rate that is known to be this defect's, so these values are unchecked. Models of films' anneals and transistors' drift that were built on like calculations have missed their tests against measurements.", "cell": {"name": "cell 8", "atoms": "In24 Ga24 Zn24 O96", "side_Å": 12.8, "film's_density_g/cm³": 5.88, "defects_per_cm³": "5e+20"}, "search": "698 relaxations and 630 tried hops gave 508 minima and 289 saddles that were kept. Of those, 7 sites and 11 tops were converged at 540 eV and kept, which in r²SCAN at 300 °C have 100% of the defect's time and 92% of the resistance. The main ones are given.", "lowest_sites": [{"site": "O 144 (InGaZn2)", "film's_change": {"furthest_move": "O by 1.32 Å", "move_over_0.5_Å": "7 O and 1 In", "bonds_broken": "3 In–O and 2 Zn–O", "bonds_made": "3 In–O and 3 Zn–O"}, "over_the_lowest_eV": {"r²SCAN": 0.0, "HSE06": 0.0, "DD-PBE0": 0.0, "HISS": 0.0, "HSE06, relaxed": 0.0}, "share_of_the_defect's_time_in_r²SCAN": {"100 °C": "3%", "400 °C": "1%"}, "notes": ["Here or in a minimum beside it the film itself has relaxed for good, for which 0.18 eV, from the search, was added to every method's energy."]}, {"site": "O 83 (In2Ga)", "film's_change": {"furthest_move": "Ga by 1.58 Å", "move_over_0.5_Å": "3 Ga, 10 O and 2 In", "bonds_broken": "5 In–O, 2 Ga–O and 4 Zn–O", "bonds_made": "6 In–O, 3 Ga–O and 3 Zn–O"}, "over_the_lowest_eV": {"r²SCAN": 0.15, "HSE06": 0.18, "DD-PBE0": 0.22, "HISS": 0.34, "HSE06, relaxed": 0.16}, "share_of_the_defect's_time_in_r²SCAN": {"100 °C": "37%", "400 °C": "36%"}}, {"site": "O 83 (In2Ga)", "film's_change": {"furthest_move": "Ga by 1.57 Å", "move_over_0.5_Å": "3 Ga, 10 O, 2 In and 1 Zn", "bonds_broken": "5 In–O, 2 Ga–O and 5 Zn–O", "bonds_made": "6 In–O, 3 Ga–O and 2 Zn–O"}, "over_the_lowest_eV": {"r²SCAN": 0.16, "HSE06": 0.23, "DD-PBE0": 0.28, "HISS": 0.44, "HSE06, relaxed": 0.16}, "share_of_the_defect's_time_in_r²SCAN": {"100 °C": "60%", "400 °C": "63%"}, "notes": ["Converging it again in HSE06 moved an atom by 0.5 Å, to the same structure as another site, so the two count once in relaxed HSE06."]}], "lowest_way_across_in_r²SCAN": {"steps": 15, "sites": "O 157 (In2Zn2), O 132 (InGaZn), O 122 (InGaZn2), O 105 (InZn3), O 144 (InGaZn2), O 148 (In2Ga2), O 166 (In3), O 157 (In2Zn2)"}, "limiting_steps": [{"step": "the film rearranges about the defect", "top": "a saddle", "sites": ["GaZn3", "InZn3"], "O_moves_Å": 1.41, "film's_change": {"furthest_move": "O by 1.41 Å", "move_over_0.5_Å": "2 O, 1 Zn and 1 In", "bonds_broken": "3 In–O and 2 Zn–O", "bonds_made": "1 In–O and 1 Zn–O"}, "moving_O's_metals": "Zn at 1.86 Å (4 O), Zn at 1.87 Å (4 O), Zn at 1.93 Å (4 O)", "atoms_within_3.5_Å_of_the_moving_O_xyz": "O 0.00 0.00 0.00; Zn 1.15 0.80 1.22; Zn -1.79 0.50 -0.18; Zn 0.67 -1.03 -1.49; O -0.67 -2.47 -1.33; O 2.14 -1.02 1.68; O -1.56 2.17 -1.24; O 1.63 2.47 -0.39; In 0.52 2.18 -2.24; O 0.87 0.14 -3.11; O -2.32 1.76 1.58; O 2.29 -2.09 -1.38; O -3.39 -0.47 0.42", "imaginary_wavenumber_cm⁻¹": 58, "over_the_lowest_site_eV": {"r²SCAN": 1.72, "HSE06": 1.78, "DD-PBE0": 1.8, "HISS": 1.82, "HSE06, relaxed": 1.77}, "prefactor_from_r²SCAN's_lowest_site_THz": {"100 °C": 3400.0, "200 °C": 3600.0, "300 °C": 3700.0, "400 °C": 3800.0}, "share_of_the_network's_resistance_in_r²SCAN": {"100 °C": "88%", "400 °C": "76%"}, "sets_the_barrier_in": ["HISS"]}, {"step": "the film rearranges about the defect", "top": "a saddle", "sites": ["InGaZn2"], "O_moves_Å": 0.63, "film's_change": {"furthest_move": "O by 0.96 Å", "move_over_0.5_Å": "2 O, 2 Zn and 1 Ga", "bonds_broken": "1 In–O, 1 Ga–O and 4 Zn–O", "bonds_made": "1 In–O, 1 Ga–O and 3 Zn–O"}, "moving_O's_metals": "Zn at 1.90 Å (4 O), Zn at 2.00 Å (5 O), In at 2.04 Å (5 O), Zn at 2.49 Å (5 O)", "atoms_within_3.5_Å_of_the_moving_O_xyz": "O 0.00 0.00 0.00; Zn 0.45 1.74 -0.60; Zn -1.50 -1.31 -0.18; In 1.78 -0.56 0.82; Zn -1.24 0.81 2.00; O -2.53 -0.03 0.89; O 2.43 1.47 0.53; O -1.39 2.58 -0.24; O -0.59 -2.83 0.59; O 0.35 1.70 2.49; O 2.34 -1.84 -0.69; O -0.89 -2.16 -2.08; Ga -0.67 -0.61 -3.04; O -1.39 1.03 -2.69; O 1.66 -1.24 2.78", "imaginary_wavenumber_cm⁻¹": 80, "over_the_lowest_site_eV": {"r²SCAN": 1.31, "HSE06": 1.32, "DD-PBE0": 1.33, "HSE06, relaxed": 1.32}, "prefactor_from_r²SCAN's_lowest_site_THz": {"100 °C": 85.0, "200 °C": 91.0, "300 °C": 95.0, "400 °C": 97.0}, "share_of_the_network's_resistance_in_r²SCAN": {"100 °C": "0%", "400 °C": "3%"}}, {"step": "O moves into the vacancy", "top": "a saddle", "sites": ["In3", "In2Zn2"], "O_moves_Å": 2.29, "film's_change": {"furthest_move": "O by 2.29 Å", "move_over_0.5_Å": "2 O", "bonds_broken": "1 Zn–O", "bonds_made": "1 In–O"}, "moving_O's_metals": "In at 1.95 Å (5 O), In at 1.98 Å (5 O)", "atoms_within_3.5_Å_of_the_moving_O_xyz": "O 0.00 0.00 0.00; In -0.63 -1.41 -1.18; In 0.01 1.89 0.57; O 1.40 1.34 2.11; Ga 1.18 -0.43 2.58; O 1.95 2.10 -0.39; O 2.53 -0.92 1.30; O -0.50 -1.03 2.78; O 1.12 -2.72 -0.68; Ga 2.93 0.94 0.89; O -1.06 2.84 -1.12; O -2.02 -0.18 -2.55; In 2.34 0.97 -2.22", "imaginary_wavenumber_cm⁻¹": 111, "over_the_lowest_site_eV": {"r²SCAN": 1.69, "HSE06": 1.76, "DD-PBE0": 1.78, "HISS": 1.89, "HSE06, relaxed": 1.77}, "prefactor_from_r²SCAN's_lowest_site_THz": {"100 °C": 41.0, "200 °C": 40.0, "300 °C": 39.0, "400 °C": 38.0}, "share_of_the_network's_resistance_in_r²SCAN": {"100 °C": "3%", "400 °C": "2%"}, "sets_the_barrier_in": ["r²SCAN", "HSE06", "DD-PBE0", "HSE06, relaxed"]}], "long-range_barrier_eV": {"r²SCAN": 1.69, "HSE06": 1.76, "DD-PBE0": 1.78, "HISS": 1.82, "HSE06, relaxed": 1.77}, "its_range_across_methods": {"eV": 0.13, "percent_of_their_mean": 7}, "that_barrier_plus_the_lowest_site's_formation_energy_eV": {"r²SCAN": 3.63, "HSE06": 3.86, "DD-PBE0": 4.7, "HISS": 4.87, "HSE06, relaxed": 3.93}, "plainly_relaxed_vacancies_over_the_lowest_site_in_r²SCAN_eV": {"least": 0.0, "median": 1.53}, "level_(+2/0)_between_the_lowest_forms,_from_the_conduction_edge_eV": {"r²SCAN": 0.45, "HSE06": 0.24, "DD-PBE0": -0.15, "HISS": -0.08, "HSE06, relaxed": 0.21}, "diffusivity": {"100 °C": {"log10_of_D_in_cm²/s": {"r²SCAN": -23.5, "HSE06": -23.7, "DD-PBE0": -23.5, "HISS": -23.6, "HSE06, relaxed": -23.5}, "range_in_decades": 0.2, "log10_of_D_at_the_edge": {"r²SCAN": -23.5, "HSE06": -23.7, "DD-PBE0": -27.2, "HISS": -25.7, "HSE06, relaxed": -23.5}}, "200 °C": {"log10_of_D_in_cm²/s": {"r²SCAN": -18.9, "HSE06": -19.0, "DD-PBE0": -18.8, "HISS": -18.5, "HSE06, relaxed": -18.8}, "range_in_decades": 0.5, "log10_of_D_at_the_edge": {"r²SCAN": -18.9, "HSE06": -19.0, "DD-PBE0": -21.1, "HISS": -20.1, "HSE06, relaxed": -18.8}}, "300 °C": {"log10_of_D_in_cm²/s": {"r²SCAN": -15.9, "HSE06": -16.0, "DD-PBE0": -15.8, "HISS": -15.3, "HSE06, relaxed": -15.8}, "range_in_decades": 0.7, "log10_of_D_at_the_edge": {"r²SCAN": -15.9, "HSE06": -16.0, "HSE06, relaxed": -15.8}}, "400 °C": {"log10_of_D_in_cm²/s": {"r²SCAN": -13.8, "HSE06": -13.9, "DD-PBE0": -13.7, "HISS": -13.3, "HSE06, relaxed": -13.7}, "range_in_decades": 0.6, "log10_of_D_at_the_edge": {"r²SCAN": -13.8, "HSE06": -13.9, "DD-PBE0": -14.5, "HISS": -13.9, "HSE06, relaxed": -13.7}}}, "Arrhenius_fit_of_D": {"activation_energy_eV": {"r²SCAN": 1.6, "HSE06": 1.62, "DD-PBE0": 1.62, "HISS": 1.71, "HSE06, relaxed": 1.64}, "log10_of_D0_in_cm²/s": {"r²SCAN": -1.8, "HSE06": -1.7, "DD-PBE0": -1.6, "HISS": -0.3, "HSE06, relaxed": -1.4}}, "notes": ["The defect was undone at 54 minima of charge +2, and gains of up to 0.18 eV were added back at 6 of all 508. Without that, r²SCAN's barrier in the search would be 1.88 eV and not 1.70."], "run_times": ["rough r²SCAN relaxations of a search, in our DFT code, 183 runs (168 atoms): 65 to 918 s each on 4 vCPUs (AMD EPYC, Intel Xeon).", "rough r²SCAN searches for saddles, from guesses or nudged elastic bands, with their descents, in our DFT code, 212 runs (167 atoms): 445 to 5,795 s each on 4 vCPUs (AMD EPYC, Intel Xeon).", "rough r²SCAN nudged elastic bands with twice the images, and their saddles and descents, in our DFT code (167 atoms): 699 s on 8 vCPUs (AMD EPYC).", "r²SCAN relaxation and single point, in our DFT code, 7 runs (167 atoms): 246 to 553 s each on 8 vCPUs (AMD EPYC, Intel Xeon).", "single points in HSE06, DD-PBE0, HISS, with the search for lower states, in our DFT code, 6 runs (167 atoms): 555 to 1,920 s each on 16 vCPUs (AMD EPYC, Intel Xeon).", "HSE06 relaxation and single point, in our DFT code, 3 runs (167 atoms): 363 to 1,036 s each on 16 vCPUs (AMD EPYC, Intel Xeon).", "the whole cell's rough r²SCAN force constants, by finite differences, in our DFT code, 9 runs (167 atoms): 128 to 253 s each on one H100.", "single points in HSE06, DD-PBE0, HISS, with the search for lower states, in our DFT code, 12 runs (167 atoms): 41 to 65 s each on one H100.", "HSE06 relaxation and single point, in our DFT code, 4 runs (167 atoms): 21 to 27 s each on one H100.", "the whole cell's rough r²SCAN force constants, by finite differences, in our DFT code, 9 runs (167 atoms): 6,043 to 34,617 s each on 4 vCPUs (AMD EPYC, Intel Xeon).", "r²SCAN saddle search and single point, in our DFT code, 11 runs (167 atoms): 182 to 451 s each on 8 vCPUs (AMD EPYC, Intel Xeon).", "HSE06 saddle search and single point, in our DFT code, 3 runs (167 atoms): 648 to 919 s each on 16 vCPUs (AMD EPYC, Intel Xeon).", "HSE06 saddle search and single point, in our DFT code, 8 runs (167 atoms): 28 to 39 s each on one H100.", "the molecule O₂ in each method, in our DFT code (2 atoms): 256 s on 8 vCPUs (AMD EPYC)."]}